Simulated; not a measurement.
{"formula": "CuSiAsS", "space_group": "R3m", "property": "Seebeck coefficient against doping and temperature", "of": {"carriers": "electrons"}, "method": {"name": "Boltzmann equation at a constant relaxation time, on HSE06's bands with spin–orbit coupling, as our own script fitted them to its levels and r²SCAN's", "program": "The DFT code and BoltzTraP2 26.3.1", "known_error": "In our tests on 16 doped crystals with gaps under 1 eV in r²SCAN, it missed 66 measured coefficients by 20 μV/K in the median, and nine in ten by under 70."}, "notes": ["BoltzTraP2 interpolated the bands from 581 k-points that symmetry leaves distinct, and misses further points near the edges by about 1 meV.", "Each mass is that of one parabolic band with as many electrons and the same conductivity or Seebeck coefficient. Those are of the electrons alone, and count the undoped crystal's own among them.", "The values without an axis are for grains of all orientations side by side.", "While one sign of carrier conducts, the coefficient depends on how the relaxation time changes with energy, and not on its length. The second set of values has scattering in proportion to the density of states, which in doped crystals missed measurements by more, nearly always falling short, and sometimes had the wrong sign.", "Doping only moves the Fermi level in the static crystal's bands, which is crude at 10²¹ per cm³. Phonon drag and polarons are left out, and whether the crystal can be so doped or so heated isn't calculated.", "The remaining notes are on the crystal's structure and ground state.", "r²SCAN puts Cu's and Ag's filled d levels too high, so such a compound's gap is typically 0.6 to 1.1 eV too narrow, and can close."], "caution": "Some of these results are doubtful; see the notes after them.", "values": {"net_doping_per_cm3": [1e+18, 1e+19, 1e+20, 1e+21], "seebeck_coefficient_microvolt_per_K": {"300 K": [-484, -289, -118, -41], "600 K": [-582, -385, -199, -80], "900 K": [-599, -449, -259, -114]}, "seebeck_coefficient_with_scattering_by_density_of_states_microvolt_per_K": {"300 K": [-432, -239, -78, -11], "600 K": [-521, -324, -141, -30], "900 K": [-541, -378, -188, -56]}, "seebeck_coefficient_by_axis_microvolt_per_K": {"a": {"300 K": [-488, -292, -121, -43], "600 K": [-587, -390, -204, -84], "900 K": [-606, -455, -265, -119]}, "c": {"300 K": [-469, -273, -101, -19], "600 K": [-553, -355, -168, -38], "900 K": [-551, -405, -213, -59]}}, "conductivity_over_relaxation_time_1e18_per_ohm_m_s": {"300 K": [0.1, 1.0, 10, 84], "600 K": [0.098, 0.98, 9.5, 83], "900 K": [0.1, 0.93, 9.1, 82]}, "conductivity_over_relaxation_time_by_axis_1e18_per_ohm_m_s": {"a": {"300 K": [0.13, 1.3, 13, 120], "600 K": [0.13, 1.2, 12, 120], "900 K": [0.13, 1.2, 12, 110]}, "c": {"300 K": [0.055, 0.54, 4.6, 21], "600 K": [0.043, 0.43, 3.9, 20], "900 K": [0.038, 0.34, 3.2, 18]}}, "undoped_seebeck_coefficient_microvolt_per_K": {"600 K": -334, "900 K": -262}, "undoped_seebeck_coefficient_with_scattering_by_density_of_states_microvolt_per_K": {"600 K": -449, "900 K": -313}, "undoped_seebeck_coefficient_by_axis_microvolt_per_K": {"a": {"600 K": -336, "900 K": -273}, "c": {"600 K": -325, "900 K": -187}}, "undoped_conductivity_over_relaxation_time_1e18_per_ohm_m_s": {"600 K": 0.00077, "900 K": 0.035}, "undoped_conductivity_over_relaxation_time_by_axis_1e18_per_ohm_m_s": {"a": {"600 K": 0.00099, "900 K": 0.046}, "c": {"600 K": 0.00034, "900 K": 0.014}}, "undoped_carriers_of_each_sign_per_cm3": {"600 K": 5300000000000000.0, "900 K": 2.6e+17}, "fermi_level_above_the_conduction_band_bottom_eV": {"300 K": [-0.08, -0.02, 0.07, 0.32], "600 K": [-0.22, -0.1, 0.04, 0.31], "900 K": [-0.38, -0.2, -0.01, 0.29]}, "conductivity_mass_in_electron_masses": {"300 K": [0.27, 0.27, 0.28, 0.34], "600 K": [0.29, 0.29, 0.3, 0.34], "900 K": [0.3, 0.3, 0.31, 0.34]}, "seebeck_mass_in_electron_masses": {"300 K": [0.93, 0.93, 0.95, 1.4], "600 K": [0.99, 1.0, 1.0, 1.4], "900 K": [1.1, 1.1, 1.1, 1.4]}, "highest_power_factor_over_relaxation_time_1e10_W_per_m_K2_s": {"300 K": 14, "600 K": 53, "900 K": 110}, "doping_at_that_power_factor_per_cm3": {"300 K": 8e+19, "600 K": 1e+21, "900 K": 1e+21}, "seebeck_coefficient_at_that_power_factor_microvolt_per_K": {"300 K": -132, "600 K": -80, "900 K": -114}, "with_a_coefficient_of_at_least_100_microvolt_per_K": {"highest_power_factor_over_relaxation_time_1e10_W_per_m_K2_s": {"600 K": 49}, "doping_at_that_power_factor_per_cm3": {"600 K": 5e+20}, "seebeck_coefficient_at_that_power_factor_microvolt_per_K": {"600 K": -101}}, "gap_of_these_bands_eV": 0.99}, "structure": {"cell": {"a": 3.774, "c": 18.503}, "sites": [["Cu", "3a", 0, 0, 0], ["Si", "3a", 0, 0, 0.4824], ["As", "3a", 0, 0, 0.8708], ["S", "3a", 0, 0, 0.3686]], "relaxed_in": "r²SCAN", "starting_structure": "a guess, made by putting other elements into another crystal's structure, and relaxing or resizing it with learned potentials"}, "ground_state": {"method": "r²SCAN", "program": "dft", "energy_above_hull_meV_per_atom": 0, "magnetic_order": "none"}, "notes_on_the_results": {"notes": ["The bands are r²SCAN's, corrected by a fit to HSE06's own levels at 64 k-points. Near the edges the fit misses a point that is left out of it by about 3 meV, on average.", "The bands have a gap of 0.99 eV, against a gap of 0.38 eV in r²SCAN with spin–orbit coupling.", "Within 0.3 eV of their bottom, the conduction bands have minima at the zone-boundary point k = (0, 0.5, 1) (3 valleys) and at Γ (one valley, 0.26 eV higher). Here k is in the reciprocal axes of the conventional cell. Valleys with a barrier of under 15 meV between them count as one.", "The undoped crystal's own electrons and holes change the coefficient by 10 μV/K or more up to 10¹⁸ per cm³ at 900 K, and the second set's often at heavier doping and lower temperature too. Those values hang on the gap, and on giving electrons and holes the same relaxation time.", "The undoped values hang on the gap, and the coefficient above all on the assumption that electrons and holes have the same relaxation time. At 600 K they hold only for a perfect crystal, since a real one's defects can outnumber so few carriers. At 300 K the gap is too wide for the sums to give them.", "The highest power factor is sought among the dopings of 10¹⁷ to 10²¹ per cm³ that give the coefficient the carriers' own sign, and leave the Fermi level within 0.5 eV of the gap. At 600 and 900 K it is still rising at one of those limits. At 600 K its coefficient is under 100 μV/K in size, so the carriers' own conduction of heat would leave a poor thermoelectric."]}, "run_times": {"this_property": ["r²SCAN+SOC single point with band energies, 5 runs (4 atoms, 256 k-points): from 14 s (bands at 15 k-points) to 24 s (bands at 85 k-points) on 4 vCPUs (AMD EPYC), summing to 92 s.", "r²SCAN+SOC single point with band energies, 2 runs (4 atoms, 256 k-points): 16 s (bands at 178 k-points) and 26 s (bands at 256 k-points) on 16 vCPUs (AMD EPYC).", "Gaussian-process model of a hybrid's correction to the bands, 3 runs: 2 to 3 s each on 4 vCPUs (AMD EPYC), summing to 7 s.", "HSE06+SOC single point with band energies, 2 runs (4 atoms, 108 k-points, light settings): 69 s (bands at 20 k-points) and 71 s (bands at 28 k-points) on 16 vCPUs (AMD EPYC).", "BoltzTraP2, band interpolation and Boltzmann transport (4 atoms, 10 bands, 581 irreducible k-points): 44 s on 4 vCPUs (AMD EPYC).", "BoltzTraP2, band interpolation and search for valleys (4 atoms, 10 bands, 581 irreducible k-points): 41 s on 4 vCPUs (AMD EPYC).", "Together these used 61 vCPU-minutes."]}}